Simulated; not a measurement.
{"material": "P-42m AgIn₅Se₈(001) on P-4m2 InGaP₂(100) [zincblende (110)]", "family": "junctions of semiconductors and insulators", "design": {"substrate": "InGaP2", "film": "AgIn5Se8", "fit": 1}, "method": "One abrupt interface between two stoichiometric slabs in vacuum, at 0 K, with the film strained to the substrate. Indices are on the axes of each space group's standard setting. Each crystal was relaxed beforehand in r²SCAN+rVV10 in VASP. The learned potential PET-MAD ranked its faces and endings, and with D3 chose the arrangement, and but for magnetic metals and some other magnets set the film's thinning and inner displacements and each slab's far face, which DFT holds as they are. r²SCAN+rVV10 in our DFT code (PAW, 480 eV, dipole correction) relaxed up to 6 Å on each side of the interface, and the same atoms of each slab alone, for up to three pairs of endings. The values are those of the pair with the highest work of separation less the cost of its two cuts, which is the potential's less what the bare slabs gain in DFT. Band edges are those of the unstrained bulk crystals in HSE06, plus any spin–orbit shift from r²SCAN in VASP, lined up by the atoms' potentials in each slab's middle, and followed to the interface along any field there.", "check_against_measurements": {"summary": "The valence offsets were compared with published measurements on 103 pairs, whatever face was measured, and the conduction offsets on 40, many of them derived from measured gaps. They were 0.91 and 0.93 eV off (root mean square). Half of the valence offsets were within 0.38 eV, but 19 missed by over 1 eV, and the worst by 3.9 eV. Sorted afterwards, those with a face that is said to be made neutral by a partly filled plane, or with a warning of a field, did no better than predicting no change, and those with a gap of over 6 eV were about 1.2 eV off. The work and the dipole are unchecked. About a fifth of the library was added after this comparison: most of its magnets, ordered alloys and semimetals, every crystal of over 24 atoms, and those with Pr, Nd or a noble gas.", "properties": {"valence offset": {"bar": "missed, with a mean error in a change of 0.92 eV, against a bar of 0.35 and 1.76 for predicting no change", "least_change_taken_as_resolved": "0.95 eV"}, "conduction offset": {"bar": "missed, with a mean error in a change of 0.70 eV, against a bar of 0.35 and 1.42 for predicting no change", "least_change_taken_as_resolved": "0.95 eV"}}}, "warnings": ["Under this face, InGaP₂'s ordered cell has planes with unlike shares of In and Ga, where a random alloy's are alike. So its bare levels and the values belong to this ordering and ending, and needn't be the alloy's.", "InGaP₂ is a small ordered cell, which stands for a crystal whose mixed atoms are usually disordered. Its gap and band edges may differ from a random one's by a few tenths of an eV.", "Nothing tests how far the two crystals would react in time, or whether this interface could be grown. Other faces, endings or oxygen contents can give very different values."], "caution": "Some of these results are doubtful; see the notes after them.", "substrate": {"formula": "InGaP2", "space_group": "P-4m2", "lattice_lengths_A": [3.985, 3.985, 5.709], "face": "(100)", "cells_in_the_ending": 1, "outer_planes_before_relaxing": "InP, GaP at 2.0 Å", "on_the_relaxed_bare_face": "each element's outermost atom lies at a depth of 0.0 Å for P, 0.6 Å for In and 2.1 Å for Ga", "hse06_gap_eV": 1.78, "r2scan_rvv10_gap_without_spin_orbit_coupling_eV": 1.39, "spin_orbit_coupling_included": true, "bare_ionisation_energy_eV": 5.42, "bare_electron_affinity_eV": 3.64}, "film": {"formula": "AgIn5Se8", "space_group": "P-42m", "lattice_lengths_A": [5.809, 5.809, 11.733], "face": "(001)", "cells_in_the_ending": 2, "outer_planes_before_relaxing": "Ag, Se₄ at 1.4 Å, In₄ at 2.9 Å", "on_the_relaxed_bare_face": "each element's outermost atom lies at a depth of 0.0 Å for Ag, 0.1 Å for Se and 1.6 Å for In", "note": "The lattice lengths are the unstrained crystal's, and the bare levels the strained film's.", "hse06_gap_eV": 1.18, "r2scan_rvv10_gap_without_spin_orbit_coupling_eV": 0.64, "spin_orbit_coupling_included": true, "bare_ionisation_energy_eV": 6.03, "bare_electron_affinity_eV": 4.85}, "fit": "2 cells of AgIn₅Se₈(001) on 3 of InGaP₂(100), with [100] along [001], in 68.2 Å² and 128 atoms; the film is strained by +2.9% and −1.7% in the plane and −0.4% along its normal", "values": {"valence_offset_eV": -0.38, "conduction_offset_eV": -0.97, "work_of_separation_J_per_m2": 0.39, "shortest_distance_across_A": 2.43, "interface_dipole_eV": 0.23, "alignment": "staggered (type II), with the lower conduction edge in AgIn₅Se₈ and the higher valence edge in InGaP₂"}, "standard_errors": {}, "definitions": {"valence_offset_eV": "The film's valence edge less the substrate's.", "conduction_offset_eV": "The film's conduction edge less the substrate's.", "work_of_separation_J_per_m2": "The energy to part the interface into two relaxed slabs, with the film still strained.", "shortest_distance_across_A": "The shortest distance between an atom of the substrate and one of the film.", "interface_dipole_eV": "How far joining raises the film's levels against the substrate's, from where a common vacuum level puts them."}, "search": ["the learned potential PET-MAD, with D3's dispersion, relaxed 32 placings of 2 pairs of endings, and has a work of separation of 0.37 J/m² for this one", "InGaP₂ ends, before relaxing and in one cell of its face, in InP, GaP at 2.0 Å", "AgIn₅Se₈(001) is made neutral by a partly filled outer plane, and ends, before relaxing and in 2 cells of its face, in Ag, Se₄ at 1.4 Å, In₄ at 2.9 Å", "InGaP₂'s indices are on its ordered cell's axes, and its (100) is the (110) face of its parent zincblende"], "other_endings": ["in the same DFT with InGaP₂ ending in GaP, InP at 2.0 Å, which ranks 0.09 J/m² behind: valence offset +0.25 eV, conduction offset −0.35 eV, dipole +0.52 eV and work of separation 0.30 J/m², with a bare ionisation energy of 5.76 eV for InGaP₂ and Ag–P nearest across (its joined cell's furthest atom, of Ga, moved 0.59 Å)"], "bonding": "shortest distance across 2.43 Å (Ag–P, the film's atom first); contacts within 1.17 times their covalent radii and 0.7 Å of both atoms' shortest: Ag–P 1.5 per nm² at 2.43 Å, Se–In 1.5 per nm² at 3.00 Å", "structure": {"cell_A": [[0.0, 5.709, 0.0], [-11.954, 0.0, 0.0], [0.0, 0.0, 60.48]], "symbols": "Ga P In P Ga P In P Ga P In P Ga P In P Ga P In P Ga P In P Ga P In P Ga P In P Ga P In P Ga P In P Ga P In P Ga P In P Ga P In P Ga P In P Ga P In P Ga P In P Ga P In P Ga P In P Ag Se Se Se Se In In In In Se Se Se Se In In Se Se Se Se In In In In Se Se Se Se Ag Ag Se Se Se Se In In In In Se Se Se Se In In Se Se Se Se In In In In Se Se Se Se Ag", "substrate_atoms": 72, "positions_from_the_learned_potential_A": [[-5.98, 2.5, 7.93], [-7.97, 1.45, 7.23], [-7.97, 0.02, 9.37], [-5.98, 4.18, 9.55], [-5.97, 2.84, 11.52], [-7.97, 1.52, 11.46], [-7.97, 0.0, 13.48], [-5.98, 4.16, 13.48], [-5.98, 2.85, 15.47], [-7.97, 1.55, 15.47], [-7.97, 0.0, 17.46], [-5.98, 4.16, 17.46], [-5.98, 2.85, 19.46], [-7.97, 1.55, 19.46], [-7.97, 0.0, 21.45], [-5.98, 4.16, 21.45], [-5.98, 2.85, 23.44], [-7.97, 1.55, 23.44], [-7.99, 0.02, 25.47], [-6.0, 4.17, 25.39], [-6.03, 2.91, 27.41], [-7.98, 1.55, 27.5], [-7.93, 5.54, 29.37], [-6.01, 3.96, 29.49], [-2.0, 2.5, 7.93], [-3.99, 1.45, 7.23], [-3.98, 0.02, 9.37], [-1.99, 4.18, 9.55], [-1.99, 2.84, 11.52], [-3.98, 1.52, 11.46], [-3.98, 0.0, 13.48], [-1.99, 4.16, 13.48], [-1.99, 2.85, 15.47], [-3.98, 1.55, 15.47], [-3.98, 0.0, 17.46], [-1.99, 4.16, 17.46], [-1.99, 2.85, 19.46], [-3.98, 1.55, 19.46], [-3.98, 0.0, 21.45], [-1.99, 4.16, 21.45], [-1.99, 2.85, 23.44], [-3.98, 1.55, 23.44], [-3.99, 5.7, 25.42], [-1.99, 4.15, 25.42], [-2.0, 2.83, 27.41], [-4.02, 1.57, 27.42], [-4.07, 5.39, 29.04], [-2.03, 4.03, 29.45], [-9.97, 2.5, 7.93], [-0.0, 1.45, 7.23], [-11.95, 0.02, 9.37], [-9.96, 4.18, 9.55], [-9.96, 2.84, 11.52], [-11.95, 1.52, 11.46], [0.0, 0.0, 13.48], [-9.96, 4.16, 13.48], [-9.96, 2.85, 15.47], [0.0, 1.55, 15.47], [0.0, 0.0, 17.46], [-9.96, 4.16, 17.46], [-9.96, 2.85, 19.46], [0.0, 1.55, 19.46], [0.0, 0.0, 21.45], [-9.96, 4.16, 21.45], [-9.96, 2.85, 23.44], [0.0, 1.55, 23.44], [-11.94, 0.01, 25.45], [-9.96, 4.15, 25.42], [-9.93, 2.91, 27.46], [-11.95, 1.56, 27.49], [-11.92, 5.39, 29.17], [-9.91, 4.04, 29.53], [-9.23, 1.9, 53.25], [-7.47, 3.61, 53.04], [-4.73, 0.47, 53.11], [-1.77, 3.34, 53.11], [-10.98, 0.2, 53.04], [-9.23, 4.76, 51.49], [-6.13, 1.88, 51.57], [-3.25, 4.76, 51.6], [-0.37, 1.92, 51.57], [-7.84, 0.65, 49.89], [-4.6, 3.22, 49.87], [-1.9, 0.59, 49.87], [-10.62, 3.15, 49.89], [-6.24, 4.76, 48.56], [-0.26, 4.76, 48.56], [-7.86, 3.18, 47.26], [-4.63, 0.63, 47.26], [-1.88, 3.18, 47.26], [-10.6, 0.63, 47.26], [-6.24, 1.91, 45.57], [-9.23, 4.76, 45.61], [-0.26, 1.91, 45.57], [-3.25, 4.76, 45.61], [-7.61, 0.32, 44.08], [-4.88, 3.49, 44.08], [-1.63, 0.32, 44.08], [-10.85, 3.49, 44.08], [-9.22, 1.91, 42.72], [-3.25, 1.91, 42.72], [-7.6, 3.49, 41.36], [-4.87, 0.33, 41.36], [-1.62, 3.49, 41.36], [-10.85, 0.33, 41.36], [-9.23, 4.76, 39.83], [-6.24, 1.91, 39.87], [-3.25, 4.76, 39.83], [-0.26, 1.91, 39.87], [-7.85, 0.63, 38.18], [-4.62, 3.18, 38.18], [-1.87, 0.63, 38.18], [-10.6, 3.18, 38.18], [-6.24, 4.76, 36.87], [-0.26, 4.76, 36.87], [-7.82, 3.26, 35.39], [-4.69, 0.67, 35.49], [-1.94, 3.2, 35.65], [-10.55, 0.56, 35.57], [-6.25, 1.9, 33.72], [-9.29, 4.75, 33.73], [-0.24, 1.94, 34.05], [-3.22, 4.79, 33.97], [-7.94, 0.67, 32.19], [-4.76, 3.51, 32.39], [-1.56, 0.38, 32.43], [-10.89, 3.3, 32.4], [-2.55, 2.45, 31.25]], "relaxed_positions_A": [[-5.98, 2.5, 7.93], [-7.97, 1.45, 7.23], [-7.97, 0.02, 9.37], [-5.98, 4.18, 9.55], [-5.97, 2.84, 11.52], [-7.97, 1.52, 11.46], [-7.97, 0.0, 13.48], [-5.98, 4.16, 13.48], [-5.98, 2.85, 15.47], [-7.97, 1.55, 15.47], [-7.97, 0.0, 17.46], [-5.98, 4.16, 17.46], [-5.98, 2.85, 19.46], [-7.97, 1.55, 19.46], [-7.97, 0.0, 21.45], [-5.98, 4.16, 21.45], [-5.98, 2.85, 23.44], [-7.97, 1.55, 23.44], [-7.99, 0.02, 25.46], [-6.0, 4.17, 25.4], [-6.02, 2.91, 27.41], [-7.97, 1.56, 27.5], [-7.93, 5.52, 29.33], [-6.01, 3.96, 29.5], [-2.0, 2.5, 7.93], [-3.99, 1.45, 7.23], [-3.98, 0.02, 9.37], [-1.99, 4.18, 9.55], [-1.99, 2.84, 11.52], [-3.98, 1.52, 11.46], [-3.98, 0.0, 13.48], [-1.99, 4.16, 13.48], [-1.99, 2.85, 15.47], [-3.98, 1.55, 15.47], [-3.98, 0.0, 17.46], [-1.99, 4.16, 17.46], [-1.99, 2.85, 19.46], [-3.98, 1.55, 19.46], [-3.98, 0.0, 21.45], [-1.99, 4.16, 21.45], [-1.99, 2.85, 23.44], [-3.98, 1.55, 23.44], [-3.99, 5.7, 25.42], [-1.99, 4.16, 25.43], [-2.0, 2.84, 27.41], [-4.02, 1.58, 27.42], [-4.07, 5.4, 29.05], [-2.02, 4.04, 29.44], [-9.97, 2.5, 7.93], [-0.0, 1.45, 7.23], [-11.95, 0.02, 9.37], [-9.96, 4.18, 9.55], [-9.96, 2.84, 11.52], [-11.95, 1.52, 11.46], [0.0, 0.0, 13.48], [-9.96, 4.16, 13.48], [-9.96, 2.85, 15.47], [0.0, 1.55, 15.47], [0.0, 0.0, 17.46], [-9.96, 4.16, 17.46], [-9.96, 2.85, 19.46], [0.0, 1.55, 19.46], [0.0, 0.0, 21.45], [-9.96, 4.16, 21.45], [-9.96, 2.85, 23.44], [0.0, 1.55, 23.44], [-11.94, 0.01, 25.45], [-9.96, 4.15, 25.42], [-9.94, 2.92, 27.46], [-11.95, 1.57, 27.49], [-11.9, 5.4, 29.16], [-9.91, 4.02, 29.53], [-9.23, 1.9, 53.25], [-7.47, 3.6, 53.04], [-4.72, 0.46, 53.11], [-1.77, 3.33, 53.11], [-10.98, 0.19, 53.05], [-9.23, 4.75, 51.49], [-6.13, 1.87, 51.57], [-3.24, 4.75, 51.6], [-0.37, 1.92, 51.57], [-7.83, 0.65, 49.89], [-4.6, 3.21, 49.87], [-1.89, 0.58, 49.87], [-10.62, 3.15, 49.89], [-6.24, 4.75, 48.56], [-0.26, 4.75, 48.56], [-7.86, 3.17, 47.26], [-4.62, 0.62, 47.26], [-1.88, 3.17, 47.26], [-10.6, 0.62, 47.26], [-6.24, 1.9, 45.57], [-9.23, 4.75, 45.61], [-0.26, 1.9, 45.57], [-3.25, 4.75, 45.61], [-7.6, 0.32, 44.08], [-4.87, 3.48, 44.08], [-1.63, 0.32, 44.08], [-10.85, 3.48, 44.08], [-9.22, 1.91, 42.72], [-3.24, 1.91, 42.72], [-7.59, 3.49, 41.36], [-4.87, 0.32, 41.36], [-1.61, 3.49, 41.36], [-10.84, 0.32, 41.36], [-9.22, 4.75, 39.83], [-6.24, 1.9, 39.87], [-3.24, 4.75, 39.83], [-0.26, 1.9, 39.87], [-7.85, 0.62, 38.18], [-4.62, 3.17, 38.18], [-1.87, 0.62, 38.18], [-10.59, 3.17, 38.18], [-6.24, 4.75, 36.87], [-0.26, 4.75, 36.87], [-7.83, 3.25, 35.43], [-4.7, 0.67, 35.51], [-1.94, 3.19, 35.67], [-10.55, 0.56, 35.59], [-6.27, 1.9, 33.74], [-9.29, 4.76, 33.75], [-0.24, 1.95, 34.05], [-3.24, 4.78, 33.99], [-7.93, 0.65, 32.21], [-4.74, 3.46, 32.4], [-1.59, 0.38, 32.46], [-10.87, 3.31, 32.41], [-2.49, 2.45, 31.21]], "largest_force_eV_per_A": 0.025}, "notes_on_the_results": {"warnings": ["AgIn₅Se₈'s bare levels, and so the dipole, are those of its partly filled plane, and may be far from a real surface's. So may the line-up, where the crystals hardly bond."]}, "run_times": ["structure search with the learned potential PET-MAD and D3 (128 atoms): 318 s on 16 vCPUs (AMD EPYC).", "r²SCAN+rVV10 potentials and edges of a bulk crystal in our DFT code, 2 runs (4 to 14 atoms): 5 to 7 s each on 16 vCPUs (AMD EPYC).", "HSE06 band edges of a bulk crystal in our DFT code, 2 runs (4 to 14 atoms): 8 to 17 s each on 16 vCPUs (AMD EPYC).", "r²SCAN+rVV10 relaxation of a slab in our DFT code, 5 runs (56 to 128 atoms): 72 to 567 s each on 16 vCPUs (AMD EPYC, Intel Xeon).", "r²SCAN+rVV10 single point of a slab in our DFT code, 5 runs (56 to 128 atoms): 37 to 382 s each on 16 vCPUs (AMD EPYC, Intel Xeon)."]}